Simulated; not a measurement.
{"series": "Ordered monolayers: O–H* + R–SiMe₂(NMe₂) → O–SiMe₂R* + HNMe₂; hydroxylated rutile SnO₂(110), with 4.7 terminal OH and 4.7 bridging OH per nm²; 2.33 molecules per nm²", "what_changes": "the tail", "about": "These values are gathered from the members' own records, and the series may have further members that aren't given here. A pair of members is compared in the methods that have both. The methods disagree on it if two put it in opposite orders, each by more than any stated margin, and it's otherwise too close to tell if one is within that margin. Signs are counted likewise. A percentage is null where the mean size is within the margin. Agreement between methods doesn't show that they're right.", "quantities": [{"quantity": "the energy of the equation, per molecule, in eV", "methods_and_checks": ["Plane-wave PAW DFT in VASP 6.6.1, at 0 K with no vibrations. rev-vdW-DF2 relaxed the structures, and r²SCAN+rVV10, optB88-vdW and BEEF-vdW are single points on those. These calculations missed our marks against measured monolayers, as their changes of work function are off by 69 to 87%, mostly too negative, and their energies are unchecked. A second, harder search of 55 random layers found a packing over 0.1 eV lower for 3 of them, by up to 0.3 eV (16%). It moved their changes of work function, which depend strongly on the packing, by about 0.14 eV (12%) on average, and by up to 1.6 eV."], "members": [{"member": "R = butyl", "rev-vdW-DF2": -0.91, "r²SCAN+rVV10": -0.98, "optB88-vdW": -1.15, "BEEF-vdW": -0.85}, {"member": "R = phenyl", "rev-vdW-DF2": -0.88, "r²SCAN+rVV10": -0.97, "optB88-vdW": -1.13, "BEEF-vdW": -0.76}, {"member": "R = octyl", "rev-vdW-DF2": -1.14, "r²SCAN+rVV10": -1.21, "optB88-vdW": -1.51, "BEEF-vdW": -1.01}, {"member": "R = 1H,1H,2H,2H-perfluorodecyl", "rev-vdW-DF2": -1.28, "r²SCAN+rVV10": -1.47, "optB88-vdW": -1.82, "BEEF-vdW": -1.37}, {"member": "R = dodecyl", "rev-vdW-DF2": -1.49, "r²SCAN+rVV10": -1.55, "optB88-vdW": -2.01, "BEEF-vdW": -1.36}, {"member": "R = octadecyl", "rev-vdW-DF2": -1.96, "r²SCAN+rVV10": -2.02, "optB88-vdW": -2.69, "BEEF-vdW": -1.67}], "agreement": {"margin": 0.1, "all methods": {"on_each_member's_sign": {"agree": 6, "disagree": 0}, "on_each_pair's_order": {"agree": 13, "disagree": 0, "too_close_to_tell": 2}}, "r²SCAN+rVV10 against rev-vdW-DF2": {"on_each_member's_sign": {"agree": 6, "disagree": 0}, "on_each_pair's_order": {"agree": 13, "disagree": 0, "too_close_to_tell": 2}, "mean_difference": -0.09, "mean_absolute_difference_as_percent_of_the_mean_size": 7.0, "mean_absolute_difference_in_changes_between_members_as_percent_of_their_mean_size": 10.2}, "optB88-vdW against rev-vdW-DF2": {"on_each_member's_sign": {"agree": 6, "disagree": 0}, "on_each_pair's_order": {"agree": 14, "disagree": 0, "too_close_to_tell": 1}, "mean_difference": -0.442, "mean_absolute_difference_as_percent_of_the_mean_size": 34.6, "mean_absolute_difference_in_changes_between_members_as_percent_of_their_mean_size": 47.7}, "BEEF-vdW against rev-vdW-DF2": {"on_each_member's_sign": {"agree": 6, "disagree": 0}, "on_each_pair's_order": {"agree": 13, "disagree": 0, "too_close_to_tell": 2}, "mean_difference": 0.107, "mean_absolute_difference_as_percent_of_the_mean_size": 10.7, "mean_absolute_difference_in_changes_between_members_as_percent_of_their_mean_size": 29.1}}}, {"quantity": "the change of work function, in eV", "methods_and_checks": ["Plane-wave PAW DFT in VASP 6.6.1, at 0 K with no vibrations. rev-vdW-DF2 relaxed the structures, and r²SCAN+rVV10, optB88-vdW and BEEF-vdW are single points on those. These calculations missed our marks against measured monolayers, as their changes of work function are off by 69 to 87%, mostly too negative, and their energies are unchecked. A second, harder search of 55 random layers found a packing over 0.1 eV lower for 3 of them, by up to 0.3 eV (16%). It moved their changes of work function, which depend strongly on the packing, by about 0.14 eV (12%) on average, and by up to 1.6 eV."], "members": [{"member": "R = butyl", "rev-vdW-DF2": -0.18, "r²SCAN+rVV10": -0.15, "optB88-vdW": -0.18, "BEEF-vdW": -0.17}, {"member": "R = phenyl", "rev-vdW-DF2": -0.31, "r²SCAN+rVV10": -0.28, "optB88-vdW": -0.31, "BEEF-vdW": -0.3}, {"member": "R = octyl", "rev-vdW-DF2": -0.25, "r²SCAN+rVV10": -0.22, "optB88-vdW": -0.25, "BEEF-vdW": -0.24}, {"member": "R = 1H,1H,2H,2H-perfluorodecyl", "rev-vdW-DF2": 0.49, "r²SCAN+rVV10": 0.53, "optB88-vdW": 0.49, "BEEF-vdW": 0.5}, {"member": "R = dodecyl", "rev-vdW-DF2": -0.16, "r²SCAN+rVV10": -0.12, "optB88-vdW": -0.16, "BEEF-vdW": -0.14}, {"member": "R = octadecyl", "rev-vdW-DF2": -0.22, "r²SCAN+rVV10": -0.19, "optB88-vdW": -0.22, "BEEF-vdW": -0.21}], "agreement": {"margin": 0.3, "all methods": {"on_each_member's_sign": {"agree": 1, "disagree": 0, "too_close_to_tell": 5}, "on_each_pair's_order": {"agree": 5, "disagree": 0, "too_close_to_tell": 10}}, "r²SCAN+rVV10 against rev-vdW-DF2": {"on_each_member's_sign": {"agree": 1, "disagree": 0, "too_close_to_tell": 5}, "on_each_pair's_order": {"agree": 5, "disagree": 0, "too_close_to_tell": 10}, "mean_difference": 0.0333, "mean_absolute_difference_as_percent_of_the_mean_size": null, "mean_absolute_difference_in_changes_between_members_as_percent_of_their_mean_size": null}, "optB88-vdW against rev-vdW-DF2": {"on_each_member's_sign": {"agree": 2, "disagree": 0, "too_close_to_tell": 4}, "on_each_pair's_order": {"agree": 5, "disagree": 0, "too_close_to_tell": 10}, "mean_difference": 0.0, "mean_absolute_difference_as_percent_of_the_mean_size": null, "mean_absolute_difference_in_changes_between_members_as_percent_of_their_mean_size": null}, "BEEF-vdW against rev-vdW-DF2": {"on_each_member's_sign": {"agree": 1, "disagree": 0, "too_close_to_tell": 5}, "on_each_pair's_order": {"agree": 5, "disagree": 0, "too_close_to_tell": 10}, "mean_difference": 0.0117, "mean_absolute_difference_as_percent_of_the_mean_size": null, "mean_absolute_difference_in_changes_between_members_as_percent_of_their_mean_size": null}}}]}